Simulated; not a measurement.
{"formula": "Y6Mg23Si", "space_group": "Fm-3m", "property": "plasma frequency and Fermi velocity", "method": {"name": "r²SCAN", "program": "The DFT code and BoltzTraP2 26.3.1", "known_error": "In our tests on 28 metals, its plasma frequencies missed the measured ones by 13% in the median and were mostly too high, most of all in the magnets Fe and FeSn, at 1.7 and 2.6 times the measured."}, "notes": ["BoltzTraP2 interpolated the bands from 1330 irreducible k-points. The sums over the Fermi surface are at 300 K, without spin–orbit coupling. The plasma frequency is Drude's, unscreened. All electrons are taken to have one mean free path λ, which isn't calculated. Correlations that make electrons heavier are left out."], "values": {"plasma_frequency_eV": 2.56, "rms_fermi_velocity_1e5_m_per_s": 3.35, "resistivity_times_mean_free_path_1e-16_ohm_m2": 28.8}, "structure": {"cell": {"a": 14.296}, "sites": [["Y", "24e", 0.3006, 0, 0], ["Mg", "4a", 0, 0, 0], ["Mg", "24d", 0, 0.25, 0.25], ["Mg", "32f", 0.1213, 0.1213, 0.1213], ["Mg", "32f", 0.3312, 0.3312, 0.3312], ["Si", "4b", 0.5, 0.5, 0.5]], "relaxed_in": "r²SCAN", "starting_structure": "a guess, made by putting other elements into another crystal's structure, and relaxing or resizing it with learned potentials"}, "ground_state": {"method": "r²SCAN", "program": "dft", "energy_above_hull_meV_per_atom": 0, "magnetic_order": "none"}, "notes_on_the_results": {"notes": ["On their own k-mesh, these sums have 0.54 states per eV and atom at the Fermi level."]}, "run_times": {"this_property": ["r²SCAN single point with band energies, 14 runs (30 atoms, 4×4×4 k-mesh): from 13 s (bands at 20 k-points) to 1.9 min (bands at 320 k-points) on 16 vCPUs, summing to 14 min.", "BoltzTraP2, band interpolation and Boltzmann transport, 7 runs (30 atoms, 11 bands): from 4 s (10 irreducible k-points) to 53 s (1,330 irreducible k-points) on 4 vCPUs (AMD EPYC), summing to 95 s.", "Together these used 3.8 vCPU-hours."]}}